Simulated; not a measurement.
{"property": "the binding of an adsorbed atom to a step, and its effect on the step's energy", "crystal": "fcc Rh", "terrace": "(111)", "step": "the B step (close-packed, with a triangular microfacet)", "guest": "Cl", "series": ["Adsorbed atoms at the B step (close-packed, with a triangular microfacet) on Rh(111), by the guest", "Cl adsorbed at steps, by the surface and its step"], "method": "Plane-wave PAW DFT in VASP 6.6.1, in r²SCAN+rVV10, PBEsol and RPBE, with the datasets Cl and Rh (made for PBE), a cutoff of 400 eV and 0.3 eV of first-order Methfessel–Paxton smearing, from which the energies are extrapolated to none. In rVV10, b is 11.95. PBEsol relaxed the atoms, keeping their symmetry, until no force passed 0.019 eV/Å, with rough real-space projectors and 8 k-points in the whole zone. Each method's energy is a single point on that structure, stretched to the method's own bulk lattice, on 18 k-points in PBEsol and as dense a mesh in the others. The runs have no spin. There is no spin–orbit, zero-point or thermal term. No reconstruction was tried, though some real faces and edges have one. The slab is a (332) vicinal face of 81 atoms, about 5 layers thick with its lowest 39 atoms held, whose terraces are 12.3 Å wide. It has one guest in each 8.0 Å along the steps. All sites share that cell and k-mesh, and the single points have a dipole correction.", "definitions": "The guest was relaxed from 4 hollow, bridge and top sites in the terrace's middle, and from 7 at the step: the hollows beside its edge or its foot, which is the lower terrace's first bare row, and the edge's bridges and tops. Of those starts, 2 were stopped after at most 15 steps, while still moving and over 0.5 eV above the lowest at the same place. Starts that ended alike are listed once, and one that slid to a repeat of a terrace's site nearer to a step is left out, though it can lie lower. Up to three sites at each place, within 0.15 eV of its lowest, then had each method's single point. No vibrations were calculated, so some sites may be saddles. Sites under the surface, at kinks or in place of a host's atom weren't tried, and may lie lower. The binding is the lowest energy in the terrace's middle less the lowest at the step, so a positive one means that the guest gathers at steps. The ratio of occupancies is the Boltzmann factor of that alone, for dilute guests in equilibrium. The change in the step's energy is for moving one guest from the terraces to each 8.0 Å of step. Distances are PBEsol's, with the edge and the terrace's plane taken at the unrelaxed sites, and neighbours' coordinates are along the step, across it towards the lower terrace, and up from the terrace. A change in the work function is from the clean slab's, is converged only to about 0.04 eV, and is left out where a run's density hadn't settled enough for that.", "known_errors": "This method missed our check against 30 observations of whether a guest gathers at steps, which asked it to beat always guessing steps. The sign of r²SCAN+rVV10's binding was right in 27 of the 29 that it was run on, and PBEsol's and RPBE's in 28 of 30, exactly as many as by that guess. Every wrong sign was that of a binding within about 0.06 eV of zero, and r²SCAN+rVV10's for Fe in Pt compared unlike magnetic states. The test is weak: only two of the observed guests stay on terraces, several were seen as rows and not as single atoms, and it doesn't test the binding's size. Those counts are for our usual k-mesh. On a denser one, r²SCAN+rVV10's binding of S on Cu(100) goes from just under zero to 0.02 eV, which makes that sign wrong too. The cell's size is the largest numerical error that we found. In PBEsol tests of guests on Cu, Mo and Ru, terraces about 1.5 times as wide moved the binding by 0.01 to 0.12 eV, which is 5 to 40% of those over 0.1 eV. From five to seven layers, that of Cu in Mo ranged from 0.30 to 0.35 eV. From five to eight, that of In in Cu fell from 0.13 to 0.09 eV, though on a denser k-mesh only from 0.11 to 0.10. Denser meshes moved four guests' bindings by at most 0.02 eV (17%), but that of S on a thinner slab of Cu(100) from 0.03 to 0.06 eV. For 40 guests on Cu and Ag that we chose for their sensitivity to the mesh, one 1.4 times as dense each way as our usual one moved the bindings by a median of 0.03 eV and by at most 0.05 eV, and those over 0.1 eV by 4 to 30%. On Al, a mesh 1.7 times as dense each way as our usual one moved them by up to 0.05 eV, which took that of Ag from 0.25 to 0.20 eV (20%). Relaxing in each method moved those of In and O on Cu, which have no spin, by under 0.01 eV (5%). In r²SCAN+rVV10 it lowered that of Mo in Cu, whose moment differs between methods, by 0.03 eV (19%). Randomly moved starts found no lower site in four cases.", "binding_to_the_step_eV": {"r²SCAN+rVV10": 0.18, "PBEsol": 0.19, "RPBE": 0.31}, "agreement": "The methods agree on its sign, and their range is 55% of their mean.", "lowest_at_the_step": {"r²SCAN+rVV10": "site 4, or site 3, within 0.05 eV", "PBEsol": "site 3, or site 4, within 0.05 eV", "RPBE": "site 4"}, "check_of_the_k_mesh": "On the relaxations' mesh, which is about 1.5 times as coarse each way, PBEsol's binding changes by +14 meV (7%), and its energies relative to the terrace by up to 14 meV. The values' own mesh usually errs by much less.", "log10_of_the_ratio_of_the_best_step_site's_occupancy_to_the_best_terrace_site's": {"25 °C": {"r²SCAN+rVV10": 3.1, "PBEsol": 3.3, "RPBE": 5.2}, "200 °C": {"r²SCAN+rVV10": 1.9, "PBEsol": 2.1, "RPBE": 3.3}, "400 °C": {"r²SCAN+rVV10": 1.4, "PBEsol": 1.5, "RPBE": 2.3}}, "change_in_the_step's_energy_at_this_coverage_meV_per_ang": {"r²SCAN+rVV10": -23, "PBEsol": -24, "RPBE": -38}, "clean_step_energy_from_thicker_slabs_meV_per_ang": {"r²SCAN+rVV10": 191, "PBEsol": 195, "RPBE": 148}, "sites": [{"site": 1, "place": "on the terrace, in an fcc hollow", "nearest_atoms": "3 Rh of the terrace at 2.39 to 2.41 Å", "above_the_terrace's_plane_ang": 1.77, "energy_relative_to_the_lowest_on_the_terrace_eV": {"r²SCAN+rVV10": 0.0, "PBEsol": 0.0, "RPBE": 0.0}, "neighbours_from_the_guest_ang": ["Rh 1.37 0.77 -1.79", "Rh -1.37 0.77 -1.79", "Rh 0.00 -1.61 -1.79"]}, {"site": 2, "place": "on the terrace, in an hcp hollow", "nearest_atoms": "3 Rh of the terrace at 2.39 to 2.40 Å", "above_the_terrace's_plane_ang": 1.8, "energy_relative_to_the_lowest_on_the_terrace_eV": {"r²SCAN+rVV10": 0.12, "PBEsol": 0.11, "RPBE": 0.1}}, {"site": 3, "place": "at the step, in an fcc hollow", "nearest_atoms": "2 Rh of the edge at 2.38 Å and 1 Rh of the terrace at 2.45 Å", "beyond_the_edge_ang": -0.69, "above_the_edge_ang": 1.74, "energy_relative_to_the_lowest_on_the_terrace_eV": {"r²SCAN+rVV10": -0.16, "PBEsol": -0.19, "RPBE": -0.2}, "neighbours_from_the_guest_ang": ["Rh 1.39 0.62 -1.82", "Rh -1.39 0.62 -1.82", "Rh 0.00 -1.69 -1.77"]}, {"site": 4, "place": "at the step", "nearest_atoms": "2 Rh of the edge at 2.31 Å", "beyond_the_edge_ang": 0.81, "above_the_edge_ang": 1.59, "energy_relative_to_the_lowest_on_the_terrace_eV": {"r²SCAN+rVV10": -0.18, "PBEsol": -0.19, "RPBE": -0.31}}, {"site": 5, "place": "at the step, in an hcp hollow", "nearest_atoms": "1 Rh of the edge at 2.38 Å and 2 Rh of the terrace at 2.43 Å", "beyond_the_edge_ang": -1.5, "above_the_edge_ang": 1.8, "energy_above_this_place's_lowest_in_the_relaxations_eV": {"PBEsol": 0.26}}, {"site": 6, "place": "at the step", "nearest_atoms": "1 Rh of the edge at 2.35 Å and 1 Rh of the terrace at 2.39 Å", "beyond_the_edge_ang": 2.33, "above_the_edge_ang": 0.18, "energy_above_this_place's_lowest_in_the_relaxations_eV": {"PBEsol": 0.3}}, {"site": 7, "place": "at the step", "nearest_atoms": "1 Rh of the edge at 2.22 Å", "beyond_the_edge_ang": 1.06, "above_the_edge_ang": 1.85, "energy_above_this_place's_lowest_in_the_relaxations_eV": {"PBEsol": 0.53}}], "clean_slab_in_PBEsol": {"work_function_eV": 5.08, "atom_of_the_terrace": {"neighbours_within_3.2_ang": 9, "filled_d_states'_centre_relative_to_the_Fermi_level_eV": -2.54}, "atom_of_the_foot": {"neighbours_within_3.2_ang": 11, "filled_d_states'_centre_relative_to_the_Fermi_level_eV": -2.91}, "atom_of_the_edge": {"neighbours_within_3.2_ang": 7, "filled_d_states'_centre_relative_to_the_Fermi_level_eV": -2.35}}, "bulk_lattices_ang": {"r²SCAN+rVV10": {"a": 3.795}, "PBEsol": {"a": 3.774}, "RPBE": {"a": 3.848}}, "doubts": ["This metal is nearly magnetic, and spin wasn't tried, so r²SCAN+rVV10's values may not be of its lowest state."], "run_times": ["r²SCAN+rVV10 fit of a bulk lattice, in VASP (1 atoms): 94 s on 16 vCPUs (AMD EPYC).", "PBEsol fit of a bulk lattice, in VASP (1 atoms): 28 s on 16 vCPUs (Intel Xeon).", "RPBE fit of a bulk lattice, in VASP (1 atoms): 28 s on 16 vCPUs (AMD EPYC).", "PBEsol relaxation of a slab, in VASP (27 atoms): 753 s on 16 vCPUs (AMD EPYC).", "PBEsol relaxation of a slab, in VASP, 9 runs (82 atoms): 531 to 4,082 s each on 32 vCPUs (AMD EPYC, Intel Xeon).", "PBEsol relaxation of a slab, in VASP, which ended unfinished, 4 runs (82 atoms): 883 to 1,638 s each on 32 vCPUs (AMD EPYC).", "PBEsol single point of a slab, in VASP, 6 runs (81 to 82 atoms): 611 to 1,121 s each on 32 vCPUs (AMD EPYC, Intel Xeon).", "r²SCAN+rVV10 single point of a slab, in VASP, 4 runs (82 atoms): 1,443 to 1,948 s each on 32 vCPUs (AMD EPYC, Intel Xeon).", "RPBE single point of a slab, in VASP, 4 runs (82 atoms): 851 to 1,428 s each on 32 vCPUs (AMD EPYC)."]}